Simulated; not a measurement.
{"title": "B dissolved in TaSi₂, between its sites and at its vacancies", "series": ["B in silicides, at vacancies", "B in silicides, between the sites", "Light impurities in TaSi₂, at Si vacancies", "Light impurities in TaSi₂, at Ta vacancies", "Light impurities in TaSi₂, between the sites"], "method": "Plane-wave PAW DFT in VASP 6.6.1, in a neutral periodic cell of the ideal crystal, of fixed size, with no spin–orbit coupling. The supercells have no spin, though PBEsol tested the guest's main structures for a moment. The learned potentials PET-OMat-S 1.0 and PET-MAD-S 1.6 proposed structures and shaped the optimiser's steps, and give none of the values. r²SCAN relaxed them with quicker settings: a coarse 2×2×2 k-mesh, a smearing of 0.2 eV, a cutoff of 400 eV, and softer PAW datasets, some with fewer semicore shells. Those also gave the guest's force constants, by central differences with the host held still. Its final energies are single points at 500 eV, with the recommended or harder datasets, on a 5×4×4 mesh in the coarse mesh's density (Harris's energy), extrapolated from a smearing of 0.1 eV to none. For those each structure was given any symmetry that it had within 0.1 Å, and stretched to those datasets' lattice, which was relaxed at 800 eV. r²SCAN+rVV10, PBEsol and RPBE gave single points at those structures on the coarse mesh, stretched to each one's own lattice (for r²SCAN+rVV10 only to first order, by the pressure), and take r²SCAN's correction for the mesh and its force constants. Each relaxed its own gases and elements.", "search": "Each potential relaxed the guest from starts all over the crystal and within 2.8 Å of each vacancy, and shook the lowest forms. Forms with a neighbour of another element in the vacancy, and the guest at that neighbour's site, were also sought. r²SCAN screened the unlike low ones by single points, and relaxed the likeliest. A lower form can be missed, and the guest meets no other defect or guest. Twenty random cases were searched again, harder and from another seed but with the same potentials. They gave no lower interstitial, and one trap that was 0.04 eV lower. ", "definitions": "A solution energy is that of putting one guest atom in the crystal, in the lowest form found, and is positive where that costs energy. It's static unless it has the zero-point energies, of the guest and the gas alone. At a vacancy the guest may take the empty site or lie beside it, and the removed atom joins its own pure element (diamond-cubic Si; body-centred cubic Ta), so those energies are lower in a crystal that is poor in that element, and the sites are not for one equilibrium. A binding energy is that gained when an interstitial guest meets a vacancy that is already there. A solubility is the guests per host atom in equilibrium with 1 bar of each named gas, for an ideal gas and guests that don't meet. Above about −2 it only says how far the guest's activity must fall for the solution to be dilute, and any compound that the guest forms with the host would cap it. Values at a temperature count the guest's own harmonic vibrations and its equivalent places, but not the host's vibrations, expansion, melting or changes of phase, which can be worth a decade or two. A relaxation volume is the defect's swelling of the crystal at a fixed shape: the rise in the cell's pressure times its volume, over the bulk modulus for an even scaling of the perfect crystal. A free crystal's can differ much where the crystal is anisotropic or its atoms shift under pressure, and a small one even in sign. The strain energy is roughly what the even swelling would release, and hasn't been taken off.", "known_errors": "We found no sound measurement for this sort of guest and host, so these values are unchecked. In tests, a still finer mesh moved solution and binding energies by up to 0.07 eV (6%) in eight cases, harder datasets at 600 eV by up to 0.04 eV (1%) in six, and a self-consistent density moved five solution energies by up to 0.03 eV (1%). Seventeen metals' vacancies were within 3% of a second program's. The fine mesh's own correction can be 0.6 eV (20 to 60%), so the other methods, which borrow it, aren't wholly independent. The cell's size wasn't tested. Relaxation volumes come from the coarse mesh, and were up to 12% off for five interstitials, and probably about 20% for copper's vacancy, though one doubtful test gave 50%.", "host": {"name": "TaSi₂", "structure": "CrSi₂ type", "space_group": "P6_222 (180)", "r²SCAN lattice constants, Å": [4.782, 4.781, 6.559], "r²SCAN bulk modulus, under a uniform stretch with no relaxation, GPa": 198, "supercell": "162 sites, about 13 Å or more from their images", "formation energy, eV per atom": {"r²SCAN": -0.45, "r²SCAN+rVV10": -0.48, "PBEsol": -0.58, "RPBE": -0.45}, "r²SCAN mean Bader charges, e": {"Ta": 0.93, "Si": -0.47}}, "forms": {"as an interstitial": {"solution energy, eV": {"from α-rhombohedral B": {"static": {"r²SCAN": 1.59, "r²SCAN+rVV10": 1.59, "PBEsol": 1.58, "RPBE": 1.6}}, "from B₂H₆, leaving H₂": {"static": {"r²SCAN": 1.72, "r²SCAN+rVV10": 1.63, "PBEsol": 1.63, "RPBE": 1.74}, "with zero-point energies": {"r²SCAN": 1.39, "r²SCAN+rVV10": 1.3, "PBEsol": 1.31, "RPBE": 1.42}}}, "agreement": "r²SCAN, r²SCAN+rVV10, PBEsol and RPBE put the static solution energy from α-rhombohedral B from 1.58 to 1.60 eV, a spread of 1% of r²SCAN's value.", "log₁₀ of the solubility in this form": {"under B₂H₆ and H₂": {"100 °C": {"r²SCAN": -15.9, "r²SCAN+rVV10": -14.7, "PBEsol": -14.8, "RPBE": -16.3}, "400 °C": {"r²SCAN": -6.8, "r²SCAN+rVV10": -6.1, "PBEsol": -6.2, "RPBE": -7.0}, "800 °C": {"r²SCAN": -2.4, "r²SCAN+rVV10": -2.0, "PBEsol": -2.1, "RPBE": -2.6}}}, "r²SCAN's lowest form": {"form": "The guest lies 1.71 Å from the nearest site, which is one of Si.", "guest's nearest atoms' distances, Å": {"Si": [2.01, 2.01, 2.01, 2.01], "Ta": [2.61, 2.61, 2.61, 2.61]}, "guest's Bader charge, e": -2.18, "guest's Bader volume, Å³": 12.8, "quanta of the guest's vibrations, meV": [63, 76, 84], "relaxation volume, Å³": 5.8, "strain energy of the fixed cell, eV": 0.01, "atoms around the guest (x y z from it, Å)": "Si 1.41 0.65 -1.27; Si -0.14 1.55 1.27; Si 0.14 -1.55 1.27; Si -1.41 -0.65 -1.27; Ta 2.36 -0.02 1.10; Ta -2.36 0.02 1.10; Ta -1.20 2.04 -1.10; Ta 1.20 -2.04 -1.10"}}, "at the Si vacancy": {"lone vacancy's formation energy, eV": {"r²SCAN": 1.94, "r²SCAN+rVV10": 2.07, "PBEsol": 2.31, "RPBE": 1.82}, "solution energy, with the making of the vacancy, eV": {"from α-rhombohedral B": {"static": {"r²SCAN": 1.41, "r²SCAN+rVV10": 1.44, "PBEsol": 1.55, "RPBE": 1.38}}, "from B₂H₆, leaving H₂": {"static": {"r²SCAN": 1.54, "r²SCAN+rVV10": 1.47, "PBEsol": 1.61, "RPBE": 1.51}, "with zero-point energies": {"r²SCAN": 1.15, "r²SCAN+rVV10": 1.08, "PBEsol": 1.23, "RPBE": 1.14}}}, "binding energy, eV": {"static": {"r²SCAN": 2.13, "r²SCAN+rVV10": 2.23, "PBEsol": 2.34, "RPBE": 2.05}, "with zero-point energies": {"r²SCAN": 2.19, "r²SCAN+rVV10": 2.29, "PBEsol": 2.4, "RPBE": 2.1}}, "agreement": "r²SCAN, r²SCAN+rVV10, PBEsol and RPBE put the static binding energy from 2.05 to 2.34 eV, a spread of 14% of r²SCAN's value.", "log₁₀ of the vacancies per host atom that would trap half of the guests": {"100 °C": {"r²SCAN": -30.4, "r²SCAN+rVV10": -31.8, "PBEsol": -33.3, "RPBE": -29.3}, "400 °C": {"r²SCAN": -17.5, "r²SCAN+rVV10": -18.3, "PBEsol": -19.0, "RPBE": -16.8}, "800 °C": {"r²SCAN": -11.5, "r²SCAN+rVV10": -12.0, "PBEsol": -12.5, "RPBE": -11.1}}, "in r²SCAN": {"form": "The guest is on a site of Si, 0.01 Å from its centre.", "guest's nearest atoms' distances, Å": {"Si": [2.43, 2.43, 2.49, 2.81, 2.81, 3.14, 3.14], "Ta": [2.54, 2.54, 2.7, 2.7, 2.8]}, "guest's Bader charge, e": -0.77, "guest's Bader volume, Å³": 11.7, "quanta of the guest's vibrations, meV": [30, 31, 45], "relaxation volume, Å³": -5.5, "strain energy of the fixed cell, eV": 0.01, "atoms around the guest (x y z from it, Å)": "Si -1.07 0.63 2.09; Si 0.01 -1.24 -2.09; Si -2.16 -1.25 0.00; Ta 1.24 -0.64 2.13; Ta 0.07 1.40 -2.13; Ta -2.29 1.42 -0.01; Ta 0.09 -2.70 0.01; Ta 2.43 1.40 0.00; Si 0.13 2.81 0.02; Si 2.50 -1.30 -0.02; Si -2.26 0.01 -2.19; Si -1.12 -1.96 2.19; Si 2.52 0.00 -2.18; Si 1.26 2.18 2.18"}}, "at the Ta vacancy": {"lone vacancy's formation energy, eV": {"r²SCAN": 3.37, "r²SCAN+rVV10": 3.46, "PBEsol": 3.29, "RPBE": 3.0}, "solution energy, with the making of the vacancy, eV": {"from α-rhombohedral B": {"static": {"r²SCAN": 4.27, "r²SCAN+rVV10": 4.37, "PBEsol": 4.32, "RPBE": 4.0}}, "from B₂H₆, leaving H₂": {"static": {"r²SCAN": 4.39, "r²SCAN+rVV10": 4.41, "PBEsol": 4.37, "RPBE": 4.14}, "with zero-point energies": {"r²SCAN": 4.07, "r²SCAN+rVV10": 4.08, "PBEsol": 4.05, "RPBE": 3.83}}}, "binding energy, eV": {"static": {"r²SCAN": 0.7, "r²SCAN+rVV10": 0.68, "PBEsol": 0.55, "RPBE": 0.6}, "with zero-point energies": {"r²SCAN": 0.7, "r²SCAN+rVV10": 0.68, "PBEsol": 0.54, "RPBE": 0.6}}, "agreement": "r²SCAN, r²SCAN+rVV10, PBEsol and RPBE put the static binding energy from 0.55 to 0.70 eV, a spread of 21% of r²SCAN's value.", "log₁₀ of the vacancies per host atom that would trap half of the guests": {"100 °C": {"r²SCAN": -10.5, "r²SCAN+rVV10": -10.3, "PBEsol": -8.4, "RPBE": -9.1}, "400 °C": {"r²SCAN": -6.3, "r²SCAN+rVV10": -6.2, "PBEsol": -5.1, "RPBE": -5.5}, "800 °C": {"r²SCAN": -4.3, "r²SCAN+rVV10": -4.2, "PBEsol": -3.6, "RPBE": -3.8}}, "in r²SCAN": {"form": "The guest lies 1.65 Å from the nearest site, which is one of Si. Site with no atom of its own within 0.7 Å: Ta (2.7 Å from the guest).", "guest's nearest atoms' distances, Å": {"Si": [1.98, 1.99, 2.0, 2.01]}, "guest's Bader charge, e": -2.21, "guest's Bader volume, Å³": 13.9, "quanta of the guest's vibrations, meV": [66, 79, 86], "relaxation volume, Å³": 2.3, "strain energy of the fixed cell, eV": 0.0, "atoms around the guest (x y z from it, Å)": "Si -1.39 0.62 1.27; Si 0.30 1.46 -1.32; Si -0.03 -1.53 -1.29; Si 1.51 -0.69 1.13; Ta 1.23 2.00 1.09; Ta -2.33 -0.06 -1.12; Ta -1.17 -2.09 1.07; Si 1.16 0.61 3.27"}}}, "run_times": ["a perfect crystal, relaxed in r²SCAN in VASP, 5 runs (1 to 12 atoms): 60 to 698 s each on 32 vCPUs (AMD EPYC, Intel Xeon).", "a perfect crystal, relaxed in PBEsol in VASP, 4 runs (1 to 12 atoms): 35 to 310 s each on 32 vCPUs (AMD EPYC, Intel Xeon).", "a perfect crystal, relaxed in RPBE in VASP, 4 runs (1 to 12 atoms): 33 to 345 s each on 32 vCPUs (AMD EPYC, Intel Xeon).", "a perfect crystal, relaxed in r²SCAN+rVV10 in VASP, 4 runs (1 to 12 atoms): 73 to 400 s each on 32 vCPUs (AMD EPYC, Intel Xeon).", "a reference gas, relaxed in r²SCAN in VASP, with its vibrations, 2 runs (2 to 8 atoms): 197 to 926 s each on 16 vCPUs (AMD EPYC).", "a reference gas, relaxed in PBEsol in VASP, with its vibrations, 2 runs (2 to 8 atoms): 195 to 347 s each on 16 vCPUs (AMD EPYC).", "a reference gas, relaxed in RPBE in VASP, with its vibrations, 2 runs (2 to 8 atoms): 90 to 338 s each on 16 vCPUs (AMD EPYC).", "a reference gas, relaxed in r²SCAN+rVV10 in VASP, with its vibrations, 2 runs (2 to 8 atoms): 550 to 2,376 s each on 16 vCPUs (AMD EPYC).", "single points in r²SCAN and r²SCAN+rVV10 in VASP, with Bader charges by critic2, and r²SCAN's levels on the fine mesh, 8 runs (161 to 163 atoms): 3,279 to 13,446 s each on 32 vCPUs (AMD EPYC, Intel Xeon).", "a PBEsol single point in VASP, on the coarse mesh, 8 runs (161 to 163 atoms): 880 to 1,455 s each on 16 vCPUs (AMD EPYC, Intel Xeon).", "a RPBE single point in VASP, on the coarse mesh, 8 runs (161 to 163 atoms): 974 to 1,384 s each on 16 vCPUs (AMD EPYC, Intel Xeon).", "a search for forms and paths with the learned potential PET-OMat-S 1.0, which only proposes structures (163 atoms): 447 s on 8 vCPUs (Intel Xeon).", "a search for forms and paths with the learned potential PET-MAD-S 1.6, which only proposes structures (163 atoms): 753 s on 8 vCPUs (Intel Xeon).", "the choice of the next runs, with any further paths from the learned potential PET-OMat-S 1.0, 4 runs: 2 s each on 4 vCPUs (AMD EPYC).", "a r²SCAN single point in VASP, to screen a proposed structure, 29 runs (161 to 163 atoms): 647 to 1,650 s each on 16 vCPUs (AMD EPYC, Intel Xeon).", "a r²SCAN relaxation in VASP, with the guest's force constants, 3 runs (162 to 163 atoms): 2,360 to 3,960 s each on 32 vCPUs (AMD EPYC).", "a r²SCAN search for a saddle in VASP, with the guest's force constants and a descent to its ends, 3 runs (163 atoms): 5,294 to 13,629 s each on 32 vCPUs (AMD EPYC).", "PBEsol single points in VASP, with and without spin, 4 runs (162 to 163 atoms): 2,257 to 2,697 s each on 16 vCPUs (AMD EPYC).", "a search for single sites' forms with the learned potential PET-MAD-S 1.6, which only proposes structures, 2 runs (161 atoms): 593 to 690 s each on 4 vCPUs (AMD EPYC).", "a search for single sites' forms with the learned potential PET-OMat-S 1.0, which only proposes structures, 2 runs (161 atoms): 375 to 450 s each on 4 vCPUs (AMD EPYC).", "a r²SCAN relaxation in VASP, 2 runs (161 atoms): 1,169 to 3,046 s each on 32 vCPUs (AMD EPYC).", "a search for the guest's forms at a vacancy with the learned potential PET-OMat-S 1.0, which only proposes structures, 4 runs (162 atoms): 101 to 493 s each on 8 vCPUs (AMD EPYC, Intel Xeon).", "a search for the guest's forms at a vacancy with the learned potential PET-MAD-S 1.6, which only proposes structures, 2 runs (162 atoms): 256 to 352 s each on 8 vCPUs (AMD EPYC, Intel Xeon)."]}